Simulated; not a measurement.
{"series": "Ag at the Σ9 (114)[1-10] symmetric tilt boundary of fcc metals", "what_changes": "the host", "about": "These values are gathered from the members' own records, and the series may have further members that aren't given here. A pair of members is compared in the methods that have both. The methods disagree on it if two put it in opposite orders, each by more than any stated margin, and it's otherwise too close to tell if one is within that margin. Signs are counted likewise. A percentage is null where the mean size is within the margin. Agreement between methods doesn't show that they're right.", "quantities": [{"quantity": "segregation energy, in eV: the guest's lowest form at the boundary less its lowest in the bulk, so negative where it's bound", "methods_and_checks": ["r²SCAN relaxations, from a learned potential's search, with the other methods as single points on those structures, scaled to their own lattices. They're at 0 K, with one guest in a small periodic cell. In our tests on 14 cases in metals, twice the area moved the lowest segregation energy by 0.04 eV on average (6% of the mean size, and at most 0.20 eV), and the change in the work of separation by 0.05 eV on average (5% of the mean size, and at most 0.39 eV). Harder searches on other potentials found a form over 0.05 eV lower, in the bulk or at the boundary, in none of 40 random cases, and on the faces in 1 of 40. This sort missed its lab check, of segregation energies in metals. Differences between guests' enthalpies in one metal were off by 0.43 eV, or 139% of their measured size. The median of three of our higher-energy boundaries stood for a polycrystal. Ours is the lowest site's energy at 0 K, while a measurement is made hot, and averages over many sites."], "members": [{"member": "Cu", "r²SCAN": -0.5, "PBEsol": -0.48, "RPBE": -0.41}, {"member": "Rh", "r²SCAN": -0.8, "PBEsol": -0.75, "RPBE": -0.74}], "agreement": {"margin": 0.05, "all methods": {"on_each_member's_sign": {"agree": 2, "disagree": 0}, "on_each_pair's_order": {"agree": 1, "disagree": 0}}, "PBEsol against r²SCAN": {"on_each_member's_sign": {"agree": 2, "disagree": 0}, "on_each_pair's_order": {"agree": 1, "disagree": 0}, "mean_difference": 0.035, "mean_absolute_difference_as_percent_of_the_mean_size": 5.4, "mean_absolute_difference_in_changes_between_members_as_percent_of_their_mean_size": 10.0}, "RPBE against r²SCAN": {"on_each_member's_sign": {"agree": 2, "disagree": 0}, "on_each_pair's_order": {"agree": 1, "disagree": 0}, "mean_difference": 0.075, "mean_absolute_difference_as_percent_of_the_mean_size": 11.5, "mean_absolute_difference_in_changes_between_members_as_percent_of_their_mean_size": 10.0}}}, {"quantity": "change in the ideal work of separation, in eV for each guest, when the boundary is parted into two free faces, with the guest in its lowest form on or just under either face", "methods_and_checks": ["r²SCAN relaxations, from a learned potential's search, with the other methods as single points on those structures, scaled to their own lattices. They're at 0 K, with one guest in a small periodic cell. In our tests on 14 cases in metals, twice the area moved the lowest segregation energy by 0.04 eV on average (6% of the mean size, and at most 0.20 eV), and the change in the work of separation by 0.05 eV on average (5% of the mean size, and at most 0.39 eV). Harder searches on other potentials found a form over 0.05 eV lower, in the bulk or at the boundary, in none of 40 random cases, and on the faces in 1 of 40. This sort passed its lab check, of the sign of a guest's effect on cohesion in metals. Most of those measurements are loose, and the size of the change is unchecked."], "members": [{"member": "Cu", "r²SCAN": -0.27, "PBEsol": -0.23, "RPBE": -0.25}, {"member": "Rh", "note": "In r²SCAN, on the faces, the cell without the guest is magnetic, which may be an artefact. So its faces are metastable, and the value of a guest that disturbs them is unsure by up to about 0.5 eV.", "r²SCAN": -0.75, "PBEsol": -0.82, "RPBE": -0.79}], "agreement": {"margin": 0.05, "all methods": {"on_each_member's_sign": {"agree": 2, "disagree": 0}, "on_each_pair's_order": {"agree": 1, "disagree": 0}}, "PBEsol against r²SCAN": {"on_each_member's_sign": {"agree": 2, "disagree": 0}, "on_each_pair's_order": {"agree": 1, "disagree": 0}, "mean_difference": -0.015, "mean_absolute_difference_as_percent_of_the_mean_size": 10.8, "mean_absolute_difference_in_changes_between_members_as_percent_of_their_mean_size": 22.9}, "RPBE against r²SCAN": {"on_each_member's_sign": {"agree": 2, "disagree": 0}, "on_each_pair's_order": {"agree": 1, "disagree": 0}, "mean_difference": -0.01, "mean_absolute_difference_as_percent_of_the_mean_size": 5.9, "mean_absolute_difference_in_changes_between_members_as_percent_of_their_mean_size": 12.5}}}]}